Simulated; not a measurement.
{"formula": "SrInSn", "space_group": "P-6m2", "property": "Bader charges", "method": {"name": "r²SCAN, with Bader's analysis of the density", "program": "our DFT code", "known_error": "In our tests on over 100 crystals, our DFT code's and VASP's mean charges of an element differed by 0.01 e in the median, and by about 0.3 e at most, in perchlorates, where our DFT code's match a calculation with all the electrons."}, "notes": ["A Bader charge is not an oxidation state: in a salt it's usually smaller, and in an alloy it also counts how the atoms share the space.", "Our own script averages the atoms' charges, and gives any maximum of the density on a bond between two like atoms of a non-metal or metalloid to those atoms.", "Electrons between the atoms, as in an electride, count as an atom's unless the density has a maximum there.", "The values leave out spin–orbit coupling."], "caution": "The crystal's structure or ground state is in some doubt; see the notes after the results.", "values": {"mean_charges_e": {"Sr": 1.38, "In": -0.49, "Sn": -0.89}, "mean_basin_volumes_Å3": {"Sr": 22.4, "In": 34.7, "Sn": 39.5}}, "structure": {"cell": {"a": 4.826, "c": 4.788}, "sites": [["Sr", "1a", 0, 0, 0], ["In", "1d", "1/3", "2/3", 0.5], ["Sn", "1f", "2/3", "1/3", 0.5]], "relaxed_in": "r²SCAN", "starting_structure": "a guess, made by putting other elements into a known structure and scaling its cell"}, "ground_state": {"method": "r²SCAN", "program": "our DFT code", "energy_above_hull_meV_per_atom": 97, "magnetic_order": "none"}, "notes_on_the_results": {"notes": ["The remaining notes are on the crystal's structure and ground state.", "The crystal lies 97 meV per atom above another structure of this formula, one built by analogy with a form of SrGaSn, in space group P6_3/mmc."]}, "run_times": {"this_property": ["Our DFT code, r²SCAN single point with Bader charges (3 atoms, 14×14×14 k-mesh): 29 s on 4 vCPUs (Intel Xeon)."]}}